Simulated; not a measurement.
{"material": "Fm-3m CeO₂(110) on I-42d ZnSiAs₂(110)", "family": "junctions of semiconductors and insulators", "design": {"substrate": "ZnSiAs2", "film": "CeO2", "fit": 1}, "method": "One abrupt interface between two stoichiometric slabs in vacuum, at 0 K, with the film strained to the substrate. Indices are on the axes of each space group's standard setting. Each crystal was relaxed beforehand in r²SCAN+rVV10 in VASP. The learned potential PET-MAD ranked its faces and endings, and with D3 chose the arrangement, and but for magnetic metals and some other magnets set the film's thinning and inner displacements and each slab's far face, which DFT holds as they are. r²SCAN+rVV10 in our DFT code (PAW, 480 eV, dipole correction) relaxed up to 6 Å on each side of the interface, and the same atoms of each slab alone, for up to three pairs of endings. The values are those of the pair with the highest work of separation less the cost of its two cuts, which is the potential's less what the bare slabs gain in DFT. Band edges are those of the unstrained bulk crystals in HSE06, plus any spin–orbit shift from r²SCAN in VASP, lined up by the atoms' potentials in each slab's middle, and followed to the interface along any field there.", "check_against_measurements": {"summary": "The valence offsets were compared with published measurements on 103 pairs, whatever face was measured, and the conduction offsets on 40, many of them derived from measured gaps. They were 0.91 and 0.93 eV off (root mean square). Half of the valence offsets were within 0.38 eV, but 19 missed by over 1 eV, and the worst by 3.9 eV. Sorted afterwards, those with a face that is said to be made neutral by a partly filled plane, or with a warning of a field, did no better than predicting no change, and those with a gap of over 6 eV were about 1.2 eV off. The work and the dipole are unchecked. About a fifth of the library was added after this comparison: most of its magnets, ordered alloys and semimetals, every crystal of over 24 atoms, and those with Pr, Nd or a noble gas.", "properties": {"valence offset": {"bar": "missed, with a mean error in a change of 0.92 eV, against a bar of 0.35 and 1.76 for predicting no change", "least_change_taken_as_resolved": "0.95 eV"}, "conduction offset": {"bar": "missed, with a mean error in a change of 0.70 eV, against a bar of 0.35 and 1.42 for predicting no change", "least_change_taken_as_resolved": "0.95 eV"}}}, "known_limit": "Our DFT code often warns that a k-mesh, which is shifted off Γ, lacks the crystal's symmetry. For 107 bulk crystals with that warning, the HSE06 gaps were within 0.1 eV of VASP's. Its effect on the slabs is untested.", "warnings": ["Nothing tests how far the two crystals would react in time, or whether this interface could be grown. Other faces, endings or oxygen contents can give very different values."], "caution": "Some of these results are doubtful; see the notes after them.", "substrate": {"formula": "ZnSiAs2", "space_group": "I-42d", "lattice_lengths_A": [5.592, 5.592, 10.902], "face": "(110)", "cells_in_the_ending": 1, "outer_planes_before_relaxing": "ZnSiAs₂, ZnSiAs₂ at 2.0 Å", "on_the_relaxed_bare_face": "each element's outermost atom lies at a depth of 0.0 Å for As, 0.8 Å for Zn and 0.9 Å for Si", "hse06_gap_eV": 1.69, "r2scan_rvv10_gap_without_spin_orbit_coupling_eV": 1.37, "spin_orbit_coupling_included": true, "bare_ionisation_energy_eV": 5.37, "bare_electron_affinity_eV": 3.68}, "film": {"formula": "CeO2", "space_group": "Fm-3m", "lattice_lengths_A": [5.422, 5.422, 5.422], "face": "(110)", "cells_in_the_ending": 1, "outer_planes_before_relaxing": "CeO₂, CeO₂ at 1.9 Å", "on_the_relaxed_bare_face": "each element's outermost atom lies at a depth of 0.0 Å for O and 0.1 Å for Ce", "note": "The lattice lengths are the unstrained crystal's, and the bare levels the strained film's.", "hse06_gap_eV": 3.48, "r2scan_rvv10_gap_without_spin_orbit_coupling_eV": 2.23, "spin_orbit_coupling_included": true, "bare_ionisation_energy_eV": 6.1, "bare_electron_affinity_eV": 2.62}, "fit": "2 cells of CeO₂(110) on 1 of ZnSiAs₂(110), with [1-12] along [1-11], in 43.1 Å² and 108 atoms; the film is strained by +3.1% and +0.5% in the plane and −1.8% along its normal", "values": {"valence_offset_eV": -2.7, "conduction_offset_eV": -0.91, "work_of_separation_J_per_m2": 1.68, "shortest_distance_across_A": 1.64, "interface_dipole_eV": -1.96, "alignment": "staggered (type II), with the lower conduction edge in CeO₂ and the higher valence edge in ZnSiAs₂"}, "standard_errors": {"valence_offset_eV": 0.2, "conduction_offset_eV": 0.2, "interface_dipole_eV": 0.2}, "definitions": {"valence_offset_eV": "The film's valence edge less the substrate's.", "conduction_offset_eV": "The film's conduction edge less the substrate's.", "work_of_separation_J_per_m2": "The energy to part the interface into two relaxed slabs, with the film still strained.", "shortest_distance_across_A": "The shortest distance between an atom of the substrate and one of the film.", "interface_dipole_eV": "How far joining raises the film's levels against the substrate's, from where a common vacuum level puts them.", "standard_errors": "Rough allowances for tied endings, a field in a slab, charge in r²SCAN's bands or a semimetal's gap on the k-mesh. They aren't statistical, and leave out the method's own error."}, "search": ["the learned potential PET-MAD, with D3's dispersion, relaxed 32 placings, and has a work of separation of 1.91 J/m² for this one", "ZnSiAs₂ ends, before relaxing and in one cell of its face, in ZnSiAs₂, ZnSiAs₂ at 2.0 Å", "CeO₂ ends, before relaxing and in one cell of its face, in CeO₂, CeO₂ at 1.9 Å"], "other_endings": [], "bonding": "shortest distance across 1.64 Å (O–Si, the film's atom first); contacts within 1.17 times their covalent radii and 0.7 Å of both atoms' shortest: O–Si 2.3 per nm² at 1.64 Å, O–Zn 2.3 per nm² at 1.99 Å, Ce–As 4.6 per nm² at 2.96–3.04 Å", "structure": {"cell_A": [[6.734, 0.0, 0.0], [-2.091, 6.401, 0.0], [0.0, 0.0, 56.0]], "symbols": "As Zn Si As As Zn Si As As Zn Si As As Zn Si As As Zn Si As As Zn Si As As Zn Si As As Zn Si As As Zn Si As As Zn Si As As Zn Si As As Zn Si As Ce O O Ce O O Ce O O Ce O O Ce O O Ce O O Ce O O Ce O O Ce O O Ce O O Ce O O Ce O O Ce O O Ce O O Ce O O Ce O O Ce O O Ce O O Ce O O Ce O O", "substrate_atoms": 48, "positions_from_the_learned_potential_A": [[1.37, 3.94, 7.47], [-0.71, 3.01, 8.27], [1.56, 6.02, 8.29], [5.73, 0.6, 7.77], [2.27, 0.79, 9.76], [2.26, 3.27, 9.71], [-2.06, 6.39, 9.8], [4.59, 4.02, 9.9], [5.69, 0.82, 11.76], [3.38, 0.01, 11.82], [5.69, 3.18, 11.82], [1.19, 3.96, 11.83], [4.56, 3.96, 13.73], [6.73, 0.0, 13.78], [2.32, 3.2, 13.78], [2.29, 0.84, 13.83], [1.25, 4.04, 15.71], [5.69, 3.2, 15.76], [3.37, 0.0, 15.76], [5.6, 0.76, 15.81], [2.23, 0.76, 17.68], [2.32, 3.2, 17.73], [6.73, 0.0, 17.73], [4.61, 4.04, 17.78], [5.66, 0.84, 19.66], [3.37, 0.0, 19.71], [5.69, 3.2, 19.71], [1.19, 3.96, 19.76], [4.56, 3.96, 21.64], [6.73, 0.0, 21.69], [2.32, 3.2, 21.69], [2.29, 0.84, 21.74], [1.25, 4.04, 23.61], [5.69, 3.2, 23.66], [3.37, 0.0, 23.66], [5.6, 0.76, 23.71], [2.22, 0.78, 25.56], [2.31, 3.22, 25.68], [6.72, 0.0, 25.68], [4.62, 4.04, 25.65], [5.62, 0.83, 27.61], [1.22, 6.4, 27.58], [-1.02, 3.21, 27.57], [1.21, 3.98, 27.7], [4.59, 3.93, 29.45], [-2.02, 6.37, 29.63], [2.4, 3.08, 29.59], [2.3, 0.8, 29.57], [-1.44, 5.9, 48.41], [2.86, 0.34, 48.53], [3.11, 5.04, 48.53], [-0.39, 2.7, 46.84], [6.28, 0.3, 46.72], [-0.34, 5.1, 46.72], [-1.44, 5.9, 44.78], [2.91, 0.3, 44.83], [0.72, 1.89, 44.83], [1.93, 5.9, 42.97], [6.28, 0.3, 42.97], [-0.33, 5.1, 42.97], [-1.44, 5.9, 41.08], [5.23, 3.5, 41.08], [0.71, 1.9, 41.08], [-0.4, 2.7, 39.2], [6.28, 0.3, 39.2], [-0.33, 5.1, 39.2], [-1.44, 5.9, 37.32], [2.91, 0.3, 37.32], [3.03, 5.1, 37.32], [-0.4, 2.71, 35.48], [6.29, 0.3, 35.37], [-0.32, 5.09, 35.44], [-1.44, 5.89, 33.49], [2.86, 0.36, 33.61], [0.69, 2.0, 33.41], [-0.52, 2.73, 31.78], [6.15, 0.32, 31.45], [-0.23, 4.97, 31.94], [2.97, 2.7, 48.41], [5.18, 3.54, 48.53], [0.79, 1.84, 48.53], [1.93, 5.9, 46.84], [1.87, 3.5, 46.72], [4.07, 1.9, 46.72], [2.97, 2.7, 44.78], [5.23, 3.5, 44.83], [3.04, 5.09, 44.83], [-0.4, 2.7, 42.97], [1.86, 3.5, 42.97], [4.08, 1.9, 42.97], [2.97, 2.7, 41.08], [2.91, 0.3, 41.08], [3.03, 5.1, 41.08], [1.93, 5.9, 39.2], [1.86, 3.5, 39.2], [4.08, 1.9, 39.2], [2.97, 2.7, 37.32], [5.23, 3.5, 37.32], [0.71, 1.9, 37.32], [1.91, 5.9, 35.48], [1.87, 3.49, 35.43], [4.08, 1.89, 35.45], [3.0, 2.69, 33.59], [5.16, 3.53, 33.63], [2.93, 5.09, 33.44], [1.87, 6.02, 31.77], [1.84, 3.65, 31.01], [4.13, 1.91, 31.9]], "relaxed_positions_A": [[1.37, 3.94, 7.47], [-0.71, 3.01, 8.27], [1.56, 6.02, 8.29], [5.73, 0.6, 7.77], [2.27, 0.79, 9.76], [2.26, 3.27, 9.71], [-2.06, 6.39, 9.8], [4.59, 4.02, 9.9], [5.69, 0.82, 11.76], [3.38, 0.01, 11.82], [5.69, 3.18, 11.82], [1.19, 3.96, 11.83], [4.56, 3.96, 13.73], [6.73, 0.0, 13.78], [2.32, 3.2, 13.78], [2.29, 0.84, 13.83], [1.25, 4.04, 15.71], [5.69, 3.2, 15.76], [3.37, 0.0, 15.76], [5.6, 0.76, 15.81], [2.23, 0.76, 17.68], [2.32, 3.2, 17.73], [6.73, 0.0, 17.73], [4.61, 4.04, 17.78], [5.66, 0.84, 19.66], [3.37, 0.0, 19.71], [5.69, 3.2, 19.71], [1.19, 3.96, 19.76], [4.56, 3.96, 21.64], [6.73, 0.0, 21.69], [2.32, 3.2, 21.69], [2.29, 0.84, 21.74], [1.25, 4.04, 23.61], [5.69, 3.2, 23.66], [3.37, 0.0, 23.66], [5.6, 0.76, 23.71], [2.23, 0.78, 25.56], [2.32, 3.22, 25.67], [6.73, -0.0, 25.66], [4.62, 4.04, 25.66], [5.65, 0.83, 27.6], [1.25, 6.39, 27.56], [-1.01, 3.2, 27.57], [1.22, 3.96, 27.72], [4.59, 3.92, 29.47], [-2.02, 6.35, 29.64], [2.39, 3.07, 29.62], [2.32, 0.79, 29.57], [-1.47, 5.92, 48.41], [2.82, 0.36, 48.53], [3.07, 5.06, 48.54], [-0.43, 2.72, 46.85], [6.24, 0.32, 46.72], [-0.38, 5.12, 46.72], [-1.48, 5.92, 44.79], [2.87, 0.32, 44.84], [0.68, 1.91, 44.84], [1.89, 5.92, 42.97], [6.24, 0.32, 42.97], [-0.37, 5.12, 42.97], [-1.48, 5.92, 41.08], [5.2, 3.52, 41.08], [0.68, 1.92, 41.08], [-0.43, 2.72, 39.2], [6.24, 0.32, 39.2], [-0.37, 5.12, 39.2], [-1.48, 5.92, 37.32], [2.87, 0.32, 37.32], [3.0, 5.12, 37.32], [-0.43, 2.73, 35.46], [6.25, 0.32, 35.38], [-0.36, 5.11, 35.45], [-1.47, 5.91, 33.5], [2.82, 0.38, 33.62], [0.66, 2.0, 33.44], [-0.54, 2.73, 31.77], [6.16, 0.35, 31.48], [-0.24, 4.99, 31.96], [2.94, 2.72, 48.41], [5.14, 3.56, 48.53], [0.75, 1.86, 48.54], [1.89, 5.92, 46.85], [1.83, 3.52, 46.72], [4.03, 1.92, 46.72], [2.94, 2.72, 44.79], [5.2, 3.52, 44.84], [3.0, 5.11, 44.84], [-0.43, 2.72, 42.97], [1.83, 3.52, 42.97], [4.04, 1.92, 42.97], [2.94, 2.72, 41.08], [2.87, 0.32, 41.08], [3.0, 5.12, 41.08], [1.89, 5.92, 39.2], [1.83, 3.52, 39.2], [4.04, 1.92, 39.2], [2.94, 2.72, 37.32], [5.2, 3.52, 37.32], [0.68, 1.92, 37.32], [1.88, 5.92, 35.46], [1.84, 3.51, 35.43], [4.05, 1.91, 35.45], [2.96, 2.71, 33.58], [5.13, 3.55, 33.64], [2.91, 5.1, 33.46], [1.83, 6.03, 31.77], [1.82, 3.62, 31.06], [4.1, 1.91, 31.91]], "largest_force_eV_per_A": 0.018}, "notes_on_the_results": {"warnings": ["In r²SCAN's narrower gaps the two crystals' bands overlap, so charge that passes between them may make the offsets too small."]}, "run_times": ["structure search with the learned potential PET-MAD and D3 (108 atoms): 172 s on 16 vCPUs (AMD EPYC).", "r²SCAN+rVV10 potentials and edges of a bulk crystal in our DFT code (8 atoms): 8 s on 16 vCPUs (AMD EPYC).", "HSE06 band edges of a bulk crystal in our DFT code (8 atoms): 18 s on 16 vCPUs (Intel Xeon).", "r²SCAN+rVV10 potentials and edges of a bulk crystal in our DFT code (3 atoms): 14 s on 16 vCPUs (AMD EPYC).", "HSE06 band edges of a bulk crystal in our DFT code (3 atoms): 74 s on 16 vCPUs (AMD EPYC).", "r²SCAN+rVV10 relaxation of a slab in our DFT code, 2 runs (60 to 108 atoms): 3,482 to 8,981 s each on 16 vCPUs (Intel Xeon).", "r²SCAN+rVV10 single point of a slab in our DFT code, 2 runs (60 to 108 atoms): 241 to 1,754 s each on 16 vCPUs (AMD EPYC).", "r²SCAN+rVV10 relaxation of a slab in our DFT code (48 atoms): 76 s on 16 vCPUs (AMD EPYC).", "r²SCAN+rVV10 single point of a slab in our DFT code (48 atoms): 55 s on 16 vCPUs (AMD EPYC)."]}